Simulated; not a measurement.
{"property": "ideal tensile strength", "host": "Cu", "host_structure": "fcc", "load": "tension along [1 1 0]", "guest": "As on 1 of 16 Cu sites", "cell": "Cu15As", "series": ["The ideal strength of fcc Cu in tension along [1 1 0], with a guest on 1 of 16 Cu sites", "The ideal strength of fcc Cu in tension along [1 1 0], by its share of As on Cu sites"], "definition": "The crystal is stretched along [1 1 0], which is z, with its atoms and the other five stresses relaxed. The x axis is along [0 0 1]. The guests form an ordered, neutral superlattice, whether or not so much would dissolve. Its planes of guests can set the peak, so a random solution's strength may be quite different. The ideal strength is the first peak of the true stress against the engineering strain, along a path that keeps the cell's periodicity and the symmetry that the load leaves. It is an upper bound for a crystal with no defects, and real ones usually fail far below it.", "method": "r²SCAN, PBEsol and RPBE each relaxed the crystal and followed its own path, in VASP 6.6.1 (a patched build), in a cell of 16 atoms with 729 k-points and Methfessel–Paxton smearing of 0.5 eV. All values are from plane waves to 600 eV and the PAW datasets Cu_GW and As_d. Stresses were corrected for the basis's Pulay stress. An optimiser of ours relaxed whatever the load's symmetry leaves free, until what was left should change the stress by about 1% or 0.02 GPa, though a point, even the peak, can be some 6% high where the crystal is about to give way. The highest point was then nudged, within that symmetry, and relaxed again more tightly. A fall of under 2% or 0.12 GPa isn't counted as a peak. The peak is the highest calculated point, so its strain can be off by half a step, and its stress can be about 2% low. The runs had no spin. With no load, the cell was also relaxed from a shake, which found nothing over 0.015 eV lower. The pure host's path, on its own usual k-mesh, was tested near its highest stress, and further back if it was unstable there. The test took the phonons by finite displacements (Phonopy), at the 32 wavevectors of a supercell of 32 atoms with 288 k-points, and long waves in every direction from the elastic constants under that stress. It misses instabilities at other wavevectors, and any that has healed by that strain. Wavevectors are in the conventional cell's reciprocal vectors. There is no spin–orbit coupling, zero-point motion or temperature.", "known_errors": "Values of this sort haven't been checked against measurements. In a sample of cases, a finer k-mesh with less smearing moved most peaks by under 1%, but several metals' by up to 7%. Where a curve pauses, the mesh can also decide whether that pause counts as the first peak, and so change the value severalfold. Single points in a second code, our DFT code, on the same structures gave most peak stresses within 2%, and all over 1 GPa within 6%. A metal's first slope is less certain than its peak. In tests of a metal with a guest, the finer mesh moved changes from the pure host of under 20% by up to 2 percentage points, so a smaller change means little.", "peak_stress_GPa": {"r2SCAN": 4.79, "PBEsol": 4.89, "RPBE": 3.9}, "agreement": "The methods span 0.99 GPa, or 22% of their mean size.", "strain_at_the_peak_percent": {"r2SCAN": 7.5, "PBEsol": 7.5, "RPBE": 7.5}, "how_the_path_ends": {"r2SCAN, PBEsol and RPBE": "The stress passes through a smooth peak."}, "earlier_instability": "Whether a distortion that the path forbids sets in earlier wasn't tested. In r²SCAN, in the pure host, no tested phonon or long wave is clearly unstable at a strain of 6.2%, where the stress is 98% of its highest.", "pure_host_peak_stress_on_the_same_k_points_GPa": {"r2SCAN": 5.43, "PBEsol": 5.67, "RPBE": 4.43}, "change_from_the_pure_host_percent": {"r2SCAN": -11.9, "PBEsol": -13.8, "RPBE": -11.9}, "agreement_on_the_change": "The methods agree on the sign. They span 1.9 percentage points, or 15% of their mean size.", "unstrained_crystal": {"space_group": "Im-3m (229)", "conventional_cell_to_which_the_indices_refer_as_a_mean_over_the_supercell": {"r2SCAN": {"a_ang": 3.604}, "PBEsol": {"a_ang": 3.592}, "RPBE": {"a_ang": 3.703}}, "volume_that_the_guest_adds_good_to_about_1_r2SCAN_ang3": 4.8, "structure_r2SCAN": {"cell_ang": [[3.604, 0.0, 5.097], [3.604, -5.097, 0.0], [3.604, 5.097, 0.0]], "atoms_ang": ["Cu 1.823 1.289 1.289", "Cu 3.604 2.549 2.549", "Cu 5.385 3.808 3.808", "Cu 1.823 -1.289 1.289", "Cu 3.604 0.000 2.519", "Cu 5.428 1.289 3.808", "Cu 3.604 2.519 0.000", "Cu 3.604 -2.549 2.549", "Cu 5.428 -1.289 3.808", "Cu 3.604 0.000 0.000", "Cu 5.385 1.289 1.289", "Cu 5.385 -3.808 3.808", "Cu 3.604 -2.519 0.000", "Cu 5.385 -1.289 1.289", "Cu 7.209 0.000 2.579", "As 0.000 0.000 0.000"]}}, "path_r2SCAN": {"columns": ["strain_percent", "stress_GPa", "energy_meV_per_atom", "volume_change_percent", "strain_along_x_percent", "strain_along_y_percent", "the_Cu–Cu_bond_that_stretches_most_ang"], "rows": ["0.0 | 0.0 | 0.0 | 0.0 | 0.0 | 0.0 | 2.579", "1.0 | 1.29 | 0.5 | 0.3 | -0.8 | 0.1 | 2.607", "2.5 | 2.75 | 2.7 | 0.7 | -2.1 | 0.4 | 2.648", "5.0 | 4.25 | 9.1 | 1.2 | -4.4 | 0.8 | 2.717", "6.2 | 4.66 | 13.0 | 1.3 | -5.7 | 1.1 | 2.75", "7.5 | 4.79 | 17.1 | 1.4 | -7.0 | 1.5 | 2.783", "8.8 | 4.67 | 21.1 | 1.5 | -8.4 | 1.8 | 2.814", "10.0 | 4.28 | 24.9 | 1.4 | -10.0 | 2.4 | 2.846"]}, "path_PBEsol_strain_percent_and_stress_GPa": "0.0 -0.07; 1.0 1.31; 2.5 2.85; 5.0 4.4; 6.2 4.79; 7.5 4.89; 8.8 4.81; 10.0 4.33", "path_RPBE_strain_percent_and_stress_GPa": "0.0 -0.06; 1.0 1.03; 2.5 2.23; 5.0 3.48; 6.2 3.78; 6.9 3.84; 7.5 3.9; 8.8 3.84; 10.0 3.53", "at_the_highest_stress_r2SCAN": {"space_group": "Fmmm (69)", "stresses_xx_yy_zz_yz_xz_xy_GPa_tension_positive": [0.03, 0.02, 4.79, 0.0, 0.0, 0.0], "bonds_in_the_cell_with_their_lengths_unstrained_and_here_ang": ["4 Cu–Cu: 2.58 to 2.78", "2 Cu–Cu: 2.52 to 2.71", "4 Cu–Cu: 2.55 to 2.74", "2 Cu–As: 2.58 to 2.77", "4 Cu–Cu: 2.52 to 2.70", "2 Cu–Cu: 2.52 to 2.57", "4 Cu–Cu: 2.52 to 2.56", "6 more sets", "16 Cu–Cu: 2.55 to 2.52", "8 Cu–Cu: 2.52 to 2.49", "8 Cu–Cu: 2.52 to 2.48"], "structure": {"cell_ang": [[3.353, 0.0, 5.48], [3.353, -5.172, 0.0], [3.353, 5.172, 0.0]], "atoms_ang": ["Cu 1.700 1.305 1.391", "Cu 3.353 2.586 2.740", "Cu 5.006 3.867 4.088", "Cu 1.700 -1.305 1.391", "Cu 3.353 0.000 2.706", "Cu 5.053 1.305 4.088", "Cu 3.353 2.566 0.000", "Cu 3.353 -2.586 2.740", "Cu 5.053 -1.305 4.088", "Cu 3.353 0.000 0.000", "Cu 5.006 1.305 1.391", "Cu 5.006 -3.867 4.088", "Cu 3.353 -2.566 0.000", "Cu 5.006 -1.305 1.391", "Cu 6.706 0.000 2.773", "As 0.000 0.000 0.000"]}}, "run_times": ["r²SCAN relaxation of the crystal, in VASP, 2 runs (1 atoms): 19 to 227 s each on 16 vCPUs (AMD EPYC).", "r²SCAN relaxations of the crystal with its guest, in VASP (16 atoms): 1,264 s on 32 vCPUs (AMD EPYC).", "r²SCAN relaxations along the path, in VASP, 5 runs (16 atoms): 1,233 to 1,955 s each on 32 vCPUs (AMD EPYC, Intel Xeon).", "r²SCAN relaxations along the path, in VASP, 3 runs (1 atoms): 494 to 1,448 s each on 16 vCPUs (AMD EPYC).", "r²SCAN phonons and stiffness of the unstrained crystal, in VASP (32 atoms): 7,975 s on 32 vCPUs (AMD EPYC).", "r²SCAN phonons and stiffness of the strained crystal, in VASP (32 atoms): 3,327 s on 32 vCPUs (AMD EPYC).", "PBEsol relaxation of the crystal, in VASP (16 atoms): 350 s on 32 vCPUs (Intel Xeon).", "PBEsol relaxations along the path, in VASP, 2 runs (16 atoms): 1,313 to 1,380 s each on 32 vCPUs (AMD EPYC).", "RPBE relaxation of the crystal, in VASP (16 atoms): 393 s on 32 vCPUs (AMD EPYC).", "RPBE relaxations along the path, in VASP, 4 runs (16 atoms): 613 to 1,845 s each on 32 vCPUs (AMD EPYC, Intel Xeon).", "PBEsol relaxation of the crystal, in VASP (1 atoms): 31 s on 16 vCPUs (AMD EPYC).", "PBEsol relaxations along the path, in VASP (1 atoms): 369 s on 16 vCPUs (AMD EPYC).", "RPBE relaxation of the crystal, in VASP (1 atoms): 19 s on 16 vCPUs (AMD EPYC).", "RPBE relaxations along the path, in VASP (1 atoms): 271 s on 16 vCPUs (AMD EPYC)."]}